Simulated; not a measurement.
{"material": "P2₁/m ZrSe₃(001) on Cmc2₁ HfGeTe₄(010)", "family": "junctions of semiconductors and insulators", "design": {"substrate": "HfGeTe4", "film": "ZrSe3", "fit": 1}, "method": "One abrupt interface between two stoichiometric slabs in vacuum, at 0 K, with the film strained to the substrate. Indices are on the axes of each space group's standard setting. Each crystal was relaxed beforehand in r²SCAN+rVV10 in VASP. The learned potential PET-MAD ranked its faces and endings, and with D3 chose the arrangement, and but for magnetic metals and some other magnets set the film's thinning and inner displacements and each slab's far face, which DFT holds as they are. r²SCAN+rVV10 in our DFT code (PAW, 480 eV, dipole correction) relaxed up to 6 Å on each side of the interface, and the same atoms of each slab alone, for up to three pairs of endings. The values are those of the pair with the highest work of separation less the cost of its two cuts, which is the potential's less what the bare slabs gain in DFT. Band edges are those of the unstrained bulk crystals in HSE06, plus any spin–orbit shift from r²SCAN in VASP, lined up by the atoms' potentials in each slab's middle, and followed to the interface along any field there.", "check_against_measurements": {"summary": "The valence offsets were compared with published measurements on 103 pairs, whatever face was measured, and the conduction offsets on 40, many of them derived from measured gaps. They were 0.91 and 0.93 eV off (root mean square). Half of the valence offsets were within 0.38 eV, but 19 missed by over 1 eV, and the worst by 3.9 eV. Sorted afterwards, those with a face that is said to be made neutral by a partly filled plane, or with a warning of a field, did no better than predicting no change, and those with a gap of over 6 eV were about 1.2 eV off. The work and the dipole are unchecked. About a fifth of the library was added after this comparison: most of its magnets, ordered alloys and semimetals, every crystal of over 24 atoms, and those with Pr, Nd or a noble gas.", "properties": {"valence offset": {"bar": "missed, with a mean error in a change of 0.92 eV, against a bar of 0.35 and 1.76 for predicting no change", "least_change_taken_as_resolved": "0.95 eV"}, "conduction offset": {"bar": "missed, with a mean error in a change of 0.70 eV, against a bar of 0.35 and 1.42 for predicting no change", "least_change_taken_as_resolved": "0.95 eV"}}}, "known_limit": "Our DFT code often warns that a k-mesh, which is shifted off Γ, lacks the crystal's symmetry. For 107 bulk crystals with that warning, the HSE06 gaps were within 0.1 eV of VASP's. Its effect on the slabs is untested.", "warnings": ["Spin–orbit coupling may close or invert HfGeTe₄'s gap, which these edges don't allow for, so they may be out by a few tenths of an eV.", "Nothing tests how far the two crystals would react in time, or whether this interface could be grown. Other faces, endings or oxygen contents can give very different values."], "caution": "Some of these results are doubtful; see the notes after them.", "substrate": {"formula": "HfGeTe4", "space_group": "Cmc2_1", "lattice_lengths_A": [3.98, 16.195, 11.036], "face": "(010)", "cells_in_the_ending": 1, "outer_planes_before_relaxing": "Te, Te at 1.3 Å, Te at 1.6 Å, Hf at 2.2 Å", "on_the_relaxed_bare_face": "each element's outermost atom lies at a depth of 0.0 Å for Te, 2.1 Å for Hf and 3.3 Å for Ge", "hse06_gap_eV": 0.65, "r2scan_rvv10_gap_without_spin_orbit_coupling_eV": 0.48, "spin_orbit_coupling_included": true, "bare_ionisation_energy_eV": 4.66, "bare_electron_affinity_eV": 4.01}, "film": {"formula": "ZrSe3", "space_group": "P2_1/m", "lattice_lengths_A": [5.418, 3.761, 9.544], "face": "(001)", "cells_in_the_ending": 1, "outer_planes_before_relaxing": "Se₂, Zr at 1.7 Å, Se at 2.6 Å", "on_the_relaxed_bare_face": "each element's outermost atom lies at a depth of 0.0 Å for Se and 1.6 Å for Zr", "note": "The lattice lengths are the unstrained crystal's, and the bare levels the strained film's.", "hse06_gap_eV": 0.95, "r2scan_rvv10_gap_without_spin_orbit_coupling_eV": 0.56, "spin_orbit_coupling_included": true, "bare_ionisation_energy_eV": 5.8, "bare_electron_affinity_eV": 4.85}, "fit": "6 cells of ZrSe₃(001) on 3 of HfGeTe₄(010), with [010] along [10-1], in 131.8 Å² and 252 atoms; the film is strained by +4.5% and +3.1% in the plane and −1.7% along its normal", "values": {"valence_offset_eV": -1.04, "conduction_offset_eV": -0.75, "work_of_separation_J_per_m2": 0.16, "shortest_distance_across_A": 3.51, "interface_dipole_eV": 0.09, "alignment": "a broken gap (type III), with the lower conduction edge in ZrSe₃ and the higher valence edge in HfGeTe₄"}, "standard_errors": {"valence_offset_eV": 0.2, "conduction_offset_eV": 0.2, "interface_dipole_eV": 0.2}, "definitions": {"valence_offset_eV": "The film's valence edge less the substrate's.", "conduction_offset_eV": "The film's conduction edge less the substrate's.", "work_of_separation_J_per_m2": "The energy to part the interface into two relaxed slabs, with the film still strained.", "shortest_distance_across_A": "The shortest distance between an atom of the substrate and one of the film.", "interface_dipole_eV": "How far joining raises the film's levels against the substrate's, from where a common vacuum level puts them.", "standard_errors": "Rough allowances for tied endings, a field in a slab, charge in r²SCAN's bands or a semimetal's gap on the k-mesh. They aren't statistical, and leave out the method's own error."}, "search": ["the learned potential PET-MAD, with D3's dispersion, relaxed 32 placings, and has a work of separation of 0.17 J/m² for this one", "HfGeTe₄ ends, before relaxing and in one cell of its face, in Te, Te at 1.3 Å, Te at 1.6 Å, Hf at 2.2 Å", "ZrSe₃ ends, before relaxing and in one cell of its face, in Se₂, Zr at 1.7 Å, Se at 2.6 Å"], "other_endings": [], "bonding": "shortest distance across 3.51 Å (Se–Te, the film's atom first); contacts within 1.17 times their covalent radii and 0.7 Å of both atoms' shortest: none", "structure": {"cell_A": [[3.98, 11.036, 0.0], [-11.941, 0.0, 0.0], [0.0, 0.0, 64.8]], "symbols": "Te Te Te Hf Te Ge Ge Te Hf Te Te Te Te Te Te Hf Te Ge Ge Te Hf Te Te Te Te Te Te Hf Te Ge Ge Te Hf Te Te Te Te Te Te Hf Te Ge Ge Te Hf Te Te Te Te Te Te Hf Te Ge Ge Te Hf Te Te Te Te Te Te Hf Te Ge Ge Te Hf Te Te Te Te Te Te Hf Te Ge Ge Te Hf Te Te Te Te Te Te Hf Te Ge Ge Te Hf Te Te Te Te Te Te Hf Te Ge Ge Te Hf Te Te Te Se Se Zr Se Se Zr Se Se Se Se Zr Se Se Zr Se Se Se Se Zr Se Se Zr Se Se Se Se Zr Se Se Zr Se Se Se Se Zr Se Se Zr Se Se Se Se Zr Se Se Zr Se Se Se Se Zr Se Se Zr Se Se Se Se Zr Se Se Zr Se Se Se Se Zr Se Se Zr Se Se Se Se Zr Se Se Zr Se Se Se Se Zr Se Se Zr Se Se Se Se Zr Se Se Zr Se Se Se Se Zr Se Se Zr Se Se Se Se Zr Se Se Zr Se Se Se Se Zr Se Se Zr Se Se Se Se Zr Se Se Zr Se Se Se Se Zr Se Se Zr Se Se Se Se Zr Se Se Zr Se Se", "substrate_atoms": 108, "positions_from_the_learned_potential_A": [[-3.98, 10.69, 6.72], [-3.98, 2.1, 7.97], [-5.98, 8.02, 8.31], [-5.97, 0.03, 8.85], [-5.97, 4.68, 9.97], [-3.98, 7.64, 10.07], [-5.97, 2.11, 10.75], [-3.98, 10.21, 10.86], [-7.96, 5.53, 11.98], [-7.96, 2.52, 12.5], [-5.97, 7.59, 12.81], [-5.97, 5.19, 14.14], [-5.97, 10.71, 14.76], [-5.97, 2.07, 16.09], [-3.98, 8.04, 16.4], [-3.98, 0.01, 16.92], [-7.96, 4.68, 18.07], [-5.97, 7.61, 18.15], [-3.98, 2.09, 18.85], [-5.97, 10.2, 18.92], [-5.97, 5.53, 20.07], [-5.97, 2.52, 20.6], [-7.96, 7.59, 20.9], [-3.98, 5.19, 22.24], [-3.98, 10.71, 22.86], [-3.98, 2.07, 24.19], [-5.97, 8.04, 24.5], [-5.97, 0.0, 25.01], [-5.97, 4.67, 26.1], [-3.98, 7.63, 26.24], [-5.96, 2.1, 26.92], [-3.98, 10.2, 27.02], [-7.96, 5.52, 28.11], [-7.96, 2.48, 28.68], [-5.96, 7.58, 29.03], [-5.94, 5.1, 30.17], [0.0, 10.69, 6.72], [0.0, 2.1, 7.97], [-2.0, 8.02, 8.31], [-1.99, 0.03, 8.85], [-1.99, 4.68, 9.97], [-0.0, 7.64, 10.07], [-1.99, 2.11, 10.75], [-0.0, 10.21, 10.86], [-3.98, 5.53, 11.98], [-3.98, 2.52, 12.5], [-1.99, 7.59, 12.81], [-1.99, 5.19, 14.14], [-1.99, 10.71, 14.76], [-1.99, 2.07, 16.09], [-0.0, 8.04, 16.4], [-0.0, 0.01, 16.92], [-3.98, 4.68, 18.07], [-1.99, 7.61, 18.15], [-0.0, 2.09, 18.85], [-1.99, 10.2, 18.92], [-1.99, 5.53, 20.07], [-1.99, 2.52, 20.6], [-3.98, 7.59, 20.9], [-0.0, 5.19, 22.24], [-0.0, 10.71, 22.86], [-0.0, 2.07, 24.19], [-1.99, 8.04, 24.5], [1.99, 11.03, 25.01], [-1.98, 4.67, 26.1], [0.0, 7.63, 26.25], [-1.99, 2.1, 26.92], [0.01, 10.2, 27.02], [-3.96, 5.54, 28.09], [-3.97, 2.5, 28.69], [-1.99, 7.63, 28.96], [-1.98, 5.23, 30.23], [-7.96, 10.69, 6.72], [-7.96, 2.1, 7.97], [1.98, 8.02, 8.31], [-9.95, 0.03, 8.85], [-9.95, 4.68, 9.97], [-7.96, 7.64, 10.07], [-9.95, 2.11, 10.75], [-7.96, 10.21, 10.86], [0.0, 5.53, 11.98], [0.0, 2.52, 12.5], [1.99, 7.59, 12.81], [-9.95, 5.19, 14.14], [1.99, 10.71, 14.76], [-9.95, 2.07, 16.09], [-7.96, 8.04, 16.4], [-7.96, 0.01, 16.92], [0.0, 4.68, 18.07], [1.99, 7.61, 18.15], [-7.96, 2.09, 18.85], [1.99, 10.2, 18.92], [1.99, 5.53, 20.07], [-9.95, 2.52, 20.6], [0.0, 7.59, 20.9], [-7.96, 5.19, 22.24], [-7.96, 10.71, 22.86], [-7.96, 2.07, 24.19], [1.99, 8.04, 24.5], [-9.96, 0.0, 25.02], [-9.95, 4.66, 26.11], [-7.96, 7.63, 26.25], [-9.96, 2.1, 26.93], [-7.96, 10.19, 27.03], [0.0, 5.53, 28.12], [-0.01, 2.49, 28.7], [1.99, 7.57, 29.08], [-9.95, 5.09, 30.21], [-9.54, 4.3, 58.08], [-0.71, 5.33, 58.07], [-1.15, 7.58, 56.48], [1.5, 6.66, 55.53], [-1.82, 5.74, 54.54], [0.85, 4.82, 53.59], [0.42, 7.12, 52.02], [-9.37, 6.2, 51.96], [-1.67, 5.78, 48.8], [0.48, 4.84, 48.74], [0.05, 7.16, 47.16], [-9.23, 6.24, 46.23], [-0.61, 5.32, 45.22], [-9.88, 4.4, 44.29], [1.63, 6.7, 42.71], [-1.53, 7.62, 42.65], [-0.46, 5.36, 39.49], [-10.25, 4.42, 39.43], [1.26, 6.74, 37.86], [-1.39, 7.66, 36.9], [0.59, 4.9, 35.92], [-2.04, 5.81, 34.97], [-9.11, 6.28, 33.46], [-0.29, 7.24, 33.35], [-4.23, 2.46, 58.08], [-7.35, 3.49, 58.07], [-7.79, 5.74, 56.48], [-5.13, 4.82, 55.53], [-8.45, 3.9, 54.54], [-5.78, 2.98, 53.59], [-6.22, 5.28, 52.02], [-4.07, 4.36, 51.96], [-8.3, 3.94, 48.8], [-6.16, 3.0, 48.74], [-6.59, 5.32, 47.16], [-3.92, 4.4, 46.23], [-7.24, 3.48, 45.22], [-4.57, 2.56, 44.29], [-5.01, 4.86, 42.71], [-8.17, 5.78, 42.65], [-7.09, 3.52, 39.49], [-4.95, 2.58, 39.43], [-5.38, 4.9, 37.86], [-8.02, 5.83, 36.93], [-6.04, 3.05, 35.93], [-8.7, 3.98, 35.01], [-3.82, 4.36, 33.41], [-6.94, 5.41, 33.48], [-8.21, 7.98, 58.08], [0.61, 9.0, 58.07], [-3.81, 0.22, 56.48], [2.83, 10.33, 55.53], [-0.49, 9.41, 54.54], [2.18, 8.49, 53.59], [1.75, 10.8, 52.02], [-8.05, 9.87, 51.96], [-0.34, 9.46, 48.8], [1.81, 8.52, 48.74], [1.37, 10.84, 47.16], [-7.9, 9.92, 46.23], [0.72, 8.99, 45.22], [-8.56, 8.08, 44.29], [2.95, 10.38, 42.71], [-4.18, 0.26, 42.65], [0.87, 9.04, 39.49], [-8.93, 8.1, 39.43], [2.58, 10.42, 37.86], [-4.05, 0.29, 36.91], [1.93, 8.58, 35.93], [-0.73, 9.49, 34.95], [-7.79, 9.91, 33.37], [1.03, 10.92, 33.35], [-2.9, 6.14, 58.08], [-6.02, 7.17, 58.07], [-6.46, 9.42, 56.48], [-3.8, 8.5, 55.53], [-7.12, 7.57, 54.54], [-4.46, 6.66, 53.59], [-4.89, 8.96, 52.02], [-2.74, 8.03, 51.96], [-6.97, 7.62, 48.8], [-4.83, 6.68, 48.74], [-5.26, 9.0, 47.16], [-2.59, 8.08, 46.23], [-5.91, 7.15, 45.22], [-3.25, 6.24, 44.29], [-3.68, 8.54, 42.71], [-6.84, 9.45, 42.65], [-5.76, 7.2, 39.49], [-3.62, 6.26, 39.43], [-4.05, 8.58, 37.86], [-6.68, 9.53, 36.92], [-4.7, 6.74, 35.93], [-7.34, 7.69, 35.01], [-2.49, 8.04, 33.36], [-5.6, 9.09, 33.35], [-10.87, 0.62, 58.08], [-2.04, 1.65, 58.07], [-2.48, 3.9, 56.48], [0.18, 2.98, 55.53], [-3.14, 2.06, 54.54], [-0.48, 1.14, 53.59], [-0.91, 3.44, 52.02], [-10.7, 2.52, 51.96], [-2.99, 2.1, 48.8], [-0.85, 1.16, 48.74], [-1.28, 3.48, 47.16], [-10.56, 2.56, 46.23], [-1.93, 1.64, 45.22], [-11.21, 0.72, 44.29], [0.3, 3.03, 42.71], [-2.86, 3.94, 42.65], [-1.78, 1.68, 39.49], [-11.58, 0.74, 39.43], [-0.07, 3.06, 37.86], [-2.71, 3.97, 36.9], [-0.73, 1.22, 35.92], [-3.38, 2.11, 34.98], [-10.45, 2.57, 33.35], [-1.63, 3.54, 33.38], [-1.58, 9.82, 58.08], [-4.69, 10.84, 58.07], [-9.11, 2.06, 56.48], [-6.46, 1.14, 55.53], [-9.78, 0.22, 54.54], [-3.13, 10.33, 53.59], [-7.54, 1.61, 52.02], [-5.39, 0.68, 51.96], [-9.63, 0.26, 48.8], [-3.5, 10.36, 48.74], [-7.91, 1.64, 47.16], [-5.25, 0.72, 46.23], [-4.59, 10.83, 45.22], [-1.92, 9.92, 44.29], [-6.33, 1.19, 42.71], [-9.49, 2.1, 42.65], [-4.44, 10.88, 39.49], [-2.29, 9.94, 39.43], [-6.7, 1.22, 37.86], [-9.36, 2.13, 36.91], [-3.38, 10.42, 35.91], [-10.01, 0.3, 34.95], [-5.14, 0.7, 33.36], [-8.25, 1.77, 33.36]], "relaxed_positions_A": [[-3.98, 10.69, 6.72], [-3.98, 2.1, 7.97], [-5.98, 8.02, 8.31], [-5.97, 0.03, 8.85], [-5.97, 4.68, 9.97], [-3.98, 7.64, 10.07], [-5.97, 2.11, 10.75], [-3.98, 10.21, 10.86], [-7.96, 5.53, 11.98], [-7.96, 2.52, 12.5], [-5.97, 7.59, 12.81], [-5.97, 5.19, 14.14], [-5.97, 10.71, 14.76], [-5.97, 2.07, 16.09], [-3.98, 8.04, 16.4], [-3.98, 0.01, 16.92], [-7.96, 4.68, 18.07], [-5.97, 7.61, 18.15], [-3.98, 2.09, 18.85], [-5.97, 10.2, 18.92], [-5.97, 5.53, 20.07], [-5.97, 2.52, 20.6], [-7.96, 7.59, 20.9], [-3.98, 5.19, 22.24], [-3.98, 10.71, 22.86], [-3.98, 2.07, 24.19], [-5.97, 8.04, 24.5], [-5.97, 0.01, 25.02], [-5.96, 4.67, 26.12], [-3.98, 7.63, 26.23], [-5.96, 2.09, 26.94], [-3.98, 10.21, 27.02], [-7.96, 5.53, 28.11], [-7.96, 2.49, 28.69], [-5.97, 7.59, 29.03], [-5.94, 5.1, 30.17], [0.0, 10.69, 6.72], [0.0, 2.1, 7.97], [-2.0, 8.02, 8.31], [-1.99, 0.03, 8.85], [-1.99, 4.68, 9.97], [-0.0, 7.64, 10.07], [-1.99, 2.11, 10.75], [-0.0, 10.21, 10.86], [-3.98, 5.53, 11.98], [-3.98, 2.52, 12.5], [-1.99, 7.59, 12.81], [-1.99, 5.19, 14.14], [-1.99, 10.71, 14.76], [-1.99, 2.07, 16.09], [0.0, 8.04, 16.4], [0.0, 0.01, 16.92], [-3.98, 4.68, 18.07], [-1.99, 7.61, 18.15], [0.0, 2.09, 18.85], [-1.99, 10.2, 18.92], [-1.99, 5.53, 20.07], [-1.99, 2.52, 20.6], [-3.98, 7.59, 20.9], [0.0, 5.19, 22.24], [0.0, 10.71, 22.86], [0.0, 2.07, 24.19], [-1.99, 8.04, 24.5], [1.99, 11.04, 25.02], [-1.97, 4.67, 26.12], [0.0, 7.63, 26.24], [-1.99, 2.09, 26.94], [0.01, 10.21, 27.02], [-3.97, 5.55, 28.1], [-3.97, 2.51, 28.7], [-1.99, 7.63, 28.97], [-1.98, 5.22, 30.23], [-7.96, 10.69, 6.72], [-7.96, 2.1, 7.97], [1.98, 8.02, 8.31], [-9.95, 0.03, 8.85], [-9.95, 4.68, 9.97], [-7.96, 7.64, 10.07], [-9.95, 2.11, 10.75], [-7.96, 10.21, 10.86], [0.0, 5.53, 11.98], [0.0, 2.52, 12.5], [1.99, 7.59, 12.81], [-9.95, 5.19, 14.14], [1.99, 10.71, 14.76], [-9.95, 2.07, 16.09], [-7.96, 8.04, 16.4], [-7.96, 0.01, 16.92], [0.0, 4.68, 18.07], [1.99, 7.61, 18.15], [-7.96, 2.09, 18.85], [1.99, 10.2, 18.92], [1.99, 5.53, 20.07], [-9.95, 2.52, 20.6], [0.0, 7.59, 20.9], [-7.96, 5.19, 22.24], [-7.96, 10.71, 22.86], [-7.96, 2.07, 24.19], [1.99, 8.04, 24.5], [-9.95, 0.01, 25.02], [-9.94, 4.66, 26.12], [-7.96, 7.62, 26.24], [-9.96, 2.09, 26.95], [-7.96, 10.2, 27.03], [0.01, 5.54, 28.11], [-0.01, 2.51, 28.7], [2.0, 7.56, 29.07], [-9.95, 5.07, 30.21], [-9.54, 4.3, 58.08], [-0.71, 5.33, 58.07], [-1.15, 7.58, 56.48], [1.5, 6.66, 55.53], [-1.82, 5.74, 54.54], [0.85, 4.82, 53.6], [0.42, 7.12, 52.02], [-9.37, 6.2, 51.96], [-1.66, 5.78, 48.8], [0.48, 4.84, 48.74], [0.05, 7.16, 47.17], [-9.23, 6.24, 46.23], [-0.61, 5.32, 45.22], [-9.88, 4.4, 44.29], [1.63, 6.71, 42.71], [-1.53, 7.62, 42.66], [-0.46, 5.36, 39.49], [-10.25, 4.42, 39.44], [1.26, 6.74, 37.86], [-1.39, 7.66, 36.92], [0.59, 4.9, 35.92], [-2.05, 5.81, 34.99], [-9.12, 6.28, 33.48], [-0.29, 7.24, 33.37], [-4.23, 2.46, 58.08], [-7.35, 3.49, 58.07], [-7.79, 5.74, 56.48], [-5.13, 4.82, 55.53], [-8.45, 3.9, 54.54], [-5.78, 2.98, 53.6], [-6.21, 5.28, 52.02], [-4.07, 4.36, 51.96], [-8.3, 3.94, 48.8], [-6.15, 3.0, 48.74], [-6.59, 5.32, 47.17], [-3.92, 4.4, 46.23], [-7.24, 3.48, 45.22], [-4.57, 2.56, 44.29], [-5.01, 4.87, 42.71], [-8.16, 5.78, 42.66], [-7.09, 3.52, 39.49], [-4.95, 2.58, 39.44], [-5.38, 4.9, 37.86], [-8.03, 5.83, 36.97], [-6.04, 3.06, 35.93], [-8.71, 3.99, 35.02], [-3.82, 4.36, 33.42], [-6.93, 5.42, 33.52], [-8.21, 7.98, 58.08], [0.61, 9.01, 58.07], [-3.8, 0.22, 56.48], [2.83, 10.34, 55.53], [-0.49, 9.42, 54.54], [2.18, 8.5, 53.6], [1.75, 10.8, 52.02], [-8.05, 9.88, 51.96], [-0.34, 9.46, 48.8], [1.81, 8.52, 48.74], [1.38, 10.84, 47.17], [-7.9, 9.92, 46.23], [0.72, 8.99, 45.22], [-8.55, 8.08, 44.29], [2.96, 10.38, 42.71], [-4.18, 0.26, 42.66], [0.87, 9.04, 39.49], [-8.93, 8.1, 39.44], [2.58, 10.42, 37.86], [-4.05, 0.28, 36.93], [1.92, 8.59, 35.92], [-0.73, 9.49, 34.97], [-7.8, 9.91, 33.39], [1.03, 10.93, 33.38], [-2.9, 6.14, 58.08], [-6.02, 7.17, 58.07], [-6.46, 9.42, 56.48], [-3.8, 8.5, 55.53], [-7.12, 7.58, 54.54], [-4.46, 6.66, 53.6], [-4.89, 8.96, 52.02], [-2.74, 8.04, 51.96], [-6.97, 7.62, 48.8], [-4.83, 6.68, 48.74], [-5.26, 9.0, 47.17], [-2.59, 8.08, 46.23], [-5.91, 7.16, 45.22], [-3.25, 6.24, 44.29], [-3.68, 8.54, 42.71], [-6.84, 9.46, 42.66], [-5.76, 7.2, 39.49], [-3.62, 6.26, 39.44], [-4.05, 8.58, 37.86], [-6.68, 9.53, 36.94], [-4.71, 6.74, 35.93], [-7.35, 7.68, 35.04], [-2.5, 8.03, 33.38], [-5.6, 9.09, 33.39], [-10.86, 0.62, 58.08], [-2.04, 1.65, 58.07], [-2.48, 3.9, 56.48], [0.18, 2.98, 55.53], [-3.14, 2.06, 54.54], [-0.48, 1.14, 53.6], [-0.91, 3.45, 52.02], [-10.7, 2.52, 51.96], [-2.99, 2.1, 48.8], [-0.85, 1.16, 48.74], [-1.28, 3.48, 47.17], [-10.55, 2.56, 46.23], [-1.93, 1.64, 45.22], [-11.21, 0.72, 44.29], [0.3, 3.03, 42.71], [-2.86, 3.94, 42.66], [-1.78, 1.68, 39.49], [-11.58, 0.74, 39.44], [-0.07, 3.06, 37.86], [-2.72, 3.97, 36.93], [-0.73, 1.22, 35.92], [-3.39, 2.11, 35.0], [-10.46, 2.57, 33.38], [-1.62, 3.54, 33.43], [-1.58, 9.82, 58.08], [-4.69, 10.84, 58.07], [-9.11, 2.06, 56.48], [-6.46, 1.14, 55.53], [-9.78, 0.22, 54.54], [-3.13, 10.34, 53.6], [-7.54, 1.61, 52.02], [-5.39, 0.68, 51.96], [-9.63, 0.26, 48.8], [-3.5, 10.36, 48.74], [-7.91, 1.64, 47.17], [-5.25, 0.72, 46.23], [-4.59, 10.83, 45.22], [-1.92, 9.92, 44.29], [-6.33, 1.19, 42.71], [-9.49, 2.1, 42.66], [-4.44, 10.88, 39.49], [-2.29, 9.94, 39.44], [-6.7, 1.22, 37.86], [-9.36, 2.13, 36.94], [-3.39, 10.42, 35.91], [-10.01, 0.31, 34.97], [-5.15, 0.7, 33.38], [-8.25, 1.77, 33.39]], "largest_force_eV_per_A": 0.029}, "notes_on_the_results": {"warnings": ["In the slab of ZrSe₃, the elements' potentials have shifted from the bulk's by amounts that differ by 0.30 eV, and their mean places its edges.", "In r²SCAN's narrower gaps the two crystals' bands overlap, so charge that passes between them may make the offsets too small."]}, "run_times": ["structure search with the learned potential PET-MAD and D3 (252 atoms): 250 s on 16 vCPUs (Intel Xeon).", "r²SCAN+rVV10 potentials and edges of a bulk crystal in our DFT code, 2 runs (8 to 12 atoms): 10 to 13 s each on 16 vCPUs (AMD EPYC, Intel Xeon).", "HSE06 band edges of a bulk crystal in our DFT code, 2 runs (8 to 12 atoms): 9 to 47 s each on 16 vCPUs (AMD EPYC, Intel Xeon).", "r²SCAN+rVV10 relaxation of a slab in our DFT code (252 atoms): 783 s on 60 vCPUs (Intel Xeon).", "r²SCAN+rVV10 single point of a slab in our DFT code (252 atoms): 525 s on 60 vCPUs (Intel Xeon).", "r²SCAN+rVV10 relaxation of a slab in our DFT code, 2 runs (108 to 144 atoms): 206 to 464 s each on 16 vCPUs (Intel Xeon).", "r²SCAN+rVV10 single point of a slab in our DFT code, 2 runs (108 to 144 atoms): 65 to 122 s each on 16 vCPUs (AMD EPYC, Intel Xeon).", "r²SCAN+rVV10 relaxation of a slab in our DFT code, with no result as it stopped with an error, 2 runs: 326 to 344 s each on 16 vCPUs (Intel Xeon).", "r²SCAN+rVV10 single point of a slab in our DFT code, with no result as it stopped with an error, 2 runs: 456 to 472 s each on 16 vCPUs (Intel Xeon)."]}